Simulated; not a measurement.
{"series": "Adsorption of compounds of Al on bare GaN(10-10), beyond DFT", "what_changes": "the ligands", "about": "These values are gathered from the members' own records, and the series may have further members that aren't given here. A pair of members is compared in the methods that have both. The methods disagree on it if two put it in opposite orders, each by more than any stated margin, and it's otherwise too close to tell if one is within that margin. Signs are counted likewise. A percentage is null where the mean size is within the margin. Agreement between methods doesn't show that they're right.", "quantities": [{"quantity": "adsorption energy, in eV", "methods_and_checks": ["Plane-wave PAW DFT, with one adsorbate in a periodic slab's cell. A learned potential proposed the poses, r²SCAN+rVV10 relaxed the best, and the other functionals took its lowest structure, which they relaxed again on metals and left as it was elsewhere, so another form may be lower in them. Each value is for the lowest structure found in which the adsorbate stays whole, counted from the clean slab and the free adsorbate, and is negative for binding. A member that reacted in every start, or in effect in its lowest structure, is missing. Reactions weren't searched for and no barrier was calculated, so a member with no remark on a lower product may be only metastable too. Members can also differ in their cell, as each one's coverage shows, and unlike surfaces in their slab's thickness and in how fully they're ended. The methods beyond DFT are single points on r²SCAN+rVV10's structures. The RPA takes the whole slab and PBEsol's orbitals, and rSE adds renormalised single excitations. A CCSD(T)-corrected value is RPA+rSE's on the slab, or failing that r²SCAN+rVV10's, plus CCSD(T)'s difference from it on a capped cluster."], "members": [{"member": "AlCl3", "note": "1.0 per nm²; Al bonded to the surface's N at 2.02 Å; counted from the monomer, though its vapour can be largely dimers; the search also met a lower product of a reaction, at -3.55 eV in r²SCAN+rVV10; in r²SCAN+rVV10 its class is unchecked against measurements; in RPA+rSE its class is unchecked against measurements", "RPA+rSE": -3.31, "RPA": -3.06, "r²SCAN+rVV10": -3.46, "rev-vdW-DF2": -3.12, "RPBE-D3": -3.06, "HSE06-D3": -3.75, "ωB97M-V": -3.59}, {"member": "AlMe2Cl", "note": "1.0 per nm²; Al bonded to the surface's N at 1.91 Å; counted from the monomer, though its vapour can be largely dimers; the search also met a lower product of a reaction, at -3.60 eV in r²SCAN+rVV10; in r²SCAN+rVV10 its class is unchecked against measurements; in RPA+rSE its class is unchecked against measurements", "RPA+rSE": -2.79, "RPA": -2.67, "r²SCAN+rVV10": -2.95, "rev-vdW-DF2": -2.62, "RPBE-D3": -2.57, "HSE06-D3": -3.19, "ωB97M-V": -3.05}, {"member": "AlMe3", "note": "1.0 per nm²; Al bonded to the surface's N at 1.89 Å, with 1 Al–C bond much stretched; counted from the monomer, though its vapour can be largely dimers; the search also met a lower product of a reaction, at -3.42 eV in r²SCAN+rVV10; in r²SCAN+rVV10 its class is unchecked against measurements; its own record has a doubt; in RPA+rSE its class is unchecked against measurements", "RPA+rSE": -2.27, "RPA": -2.1, "rev-vdW-DF2": -2.15, "RPBE-D3": -2.1, "HSE06-D3": -2.6, "ωB97M-V": -2.5}]}]}